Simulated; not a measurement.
{"formula": "MgRu3B4", "space_group": "Cmcm", "property": "plasma frequency and Fermi velocity", "method": {"name": "r²SCAN", "program": "The DFT code and BoltzTraP2 26.3.1", "known_error": "In our tests on 28 metals, its plasma frequencies missed the measured ones by 13% in the median and were mostly too high, most of all in the magnets Fe and FeSn, at 1.7 and 2.6 times the measured."}, "notes": ["BoltzTraP2 interpolated the bands from 1472 irreducible k-points. The sums over the Fermi surface are at 300 K, without spin–orbit coupling. The plasma frequency is Drude's, unscreened. All electrons are taken to have one mean free path λ, which isn't calculated. Correlations that make electrons heavier are left out."], "values": {"plasma_frequency_eV": 3.34, "rms_fermi_velocity_1e5_m_per_s": 3.4, "resistivity_times_mean_free_path_1e-16_ohm_m2": 16.1, "lowest_plasma_frequency_eV": 1.78, "highest_plasma_frequency_eV": 3.98, "resistivity_times_mean_free_path_along_best_axis_1e-16_ohm_m2": 11.1, "resistivity_times_mean_free_path_along_worst_axis_1e-16_ohm_m2": 55.8}, "structure": {"cell": {"a": 2.893, "b": 11.776, "c": 9.685}, "sites": [["Mg", "4a", 0, 0, 0], ["Ru", "4c", 0, 0.4801, 0.25], ["Ru", "8f", 0, 0.3032, 0.6069], ["B", "4c", 0, 0.1226, 0.25], ["B", "4c", 0, 0.843, 0.25], ["B", "8f", 0, 0.3369, 0.1118]], "relaxed_in": "r²SCAN", "starting_structure": "a guess, made by putting other elements into another crystal's structure, and relaxing or resizing it with learned potentials"}, "ground_state": {"method": "r²SCAN", "program": "dft", "energy_above_hull_meV_per_atom": 17, "magnetic_order": "none"}, "notes_on_the_results": {"notes": ["The plasma frequency is 3.98 eV along a, 3.81 along c and 1.78 along b, with a root mean square of 3.34. On their own k-mesh, these sums have 0.38 states per eV and atom at the Fermi level.", "The resistivity times λ is 11.1 × 10⁻¹⁶ Ω m² along a, 12.8 along c and 55.8 along b, with a harmonic mean of 16.1."]}, "run_times": {"this_property": ["r²SCAN single point with band energies, 8 runs (16 atoms, 324 k-points): from 9 s (bands at 106 k-points) to 20 s (bands at 736 k-points) on 16 vCPUs (AMD EPYC), summing to 2.1 min.", "BoltzTraP2, band interpolation and Boltzmann transport, 4 runs (16 atoms, 5 bands): from 4 s (258 irreducible k-points) to 12 s (1,472 irreducible k-points) on 4 vCPUs (AMD EPYC), summing to 26 s.", "Together these used 35 vCPU-minutes."]}}